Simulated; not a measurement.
{"formula": "ScTa2Ir9", "space_group": "P4/mmm", "property": "Bader charges", "method": {"name": "r²SCAN, with Bader's analysis of the density", "program": "our DFT code", "known_error": "In our tests on over 100 crystals, our DFT code's and VASP's mean charges of an element differed by 0.01 e in the median, and by about 0.3 e at most, in perchlorates, where our DFT code's match a calculation with all the electrons."}, "notes": ["A Bader charge is not an oxidation state: in a salt it's usually smaller, and in an alloy it also counts how the atoms share the space.", "Our own script averages the atoms' charges, and gives any maximum of the density on a bond between two like atoms of a non-metal or metalloid to those atoms.", "Electrons between the atoms, as in an electride, count as an atom's unless the density has a maximum there.", "The values leave out spin–orbit coupling."], "structure": {"cell": {"a": 3.906, "c": 11.706}, "sites": [["Sc", "1a", 0, 0, 0], ["Ta", "2g", 0, 0, 0.3306], ["Ir", "1c", 0.5, 0.5, 0], ["Ir", "2e", 0, 0.5, 0.5], ["Ir", "2h", 0.5, 0.5, 0.3351], ["Ir", "4i", 0, 0.5, 0.1713]], "relaxed_in": "r²SCAN", "starting_structure": "a guess, made by putting other elements into another crystal's structure, and relaxing or resizing it with learned potentials"}, "values": {"mean_charges_e": {"Sc": 1.65, "Ta": 1.79, "Ir": -0.58}, "mean_basin_volumes_Å3": {"Sc": 8.7, "Ta": 11.0, "Ir": 16.4}}, "ground_state": {"method": "r²SCAN", "program": "our DFT code", "energy_above_hull_meV_per_atom": 0, "magnetic_order": "none"}, "run_times": {"this_property": ["Our DFT code, r²SCAN single point with Bader charges (12 atoms, 486 k-points): 34 s on 4 vCPUs (AMD EPYC)."]}}